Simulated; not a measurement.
{"formula": "Y10Si17", "space_group": "Imm2", "property": "plasma frequency and Fermi velocity", "method": {"name": "r²SCAN", "program": "The DFT code and BoltzTraP2 26.3.1", "known_error": "In our tests on 28 metals, its plasma frequencies missed the measured ones by 13% in the median and were mostly too high, most of all in the magnets Fe and FeSn, at 1.7 and 2.6 times the measured."}, "notes": ["BoltzTraP2 interpolated the bands from 484 irreducible k-points. The sums over the Fermi surface are at 300 K, without spin–orbit coupling. The plasma frequency is Drude's, unscreened. All electrons are taken to have one mean free path λ, which isn't calculated. Correlations that make electrons heavier are left out."], "structure": {"cell": {"a": 8.273, "b": 19.312, "c": 6.715}, "sites": [["Y", "4c", 0.245, 0, 0], ["Y", "8e", 0.2477, 0.3996, 0.0055], ["Y", "8e", 0.2485, 0.3002, 0.5022], ["Si", "2a", 0, 0, 0.3221], ["Si", "2a", 0, 0, 0.6704], ["Si", "2b", 0, 0.5, 0.1358], ["Si", "4d", 0, 0.1038, 0.8459], ["Si", "4d", 0, 0.1175, 0.1971], ["Si", "4d", 0, 0.199, 0.6234], ["Si", "4d", 0, 0.2871, 0.1921], ["Si", "4d", 0, 0.3002, 0.8355], ["Si", "4d", 0, 0.3994, 0.3392], ["Si", "4d", 0, 0.4145, 0.6896]], "relaxed_in": "r²SCAN", "starting_structure": "a guess, made by putting other elements into another crystal's structure, and relaxing or resizing it with learned potentials"}, "values": {"plasma_frequency_eV": 2.73, "rms_fermi_velocity_1e5_m_per_s": 5.46, "resistivity_times_mean_free_path_1e-16_ohm_m2": 37.2, "lowest_plasma_frequency_eV": 2.27, "highest_plasma_frequency_eV": 3.11, "resistivity_times_mean_free_path_along_best_axis_1e-16_ohm_m2": 29.7, "resistivity_times_mean_free_path_along_worst_axis_1e-16_ohm_m2": 48.9}, "ground_state": {"method": "r²SCAN", "program": "dft", "energy_above_hull_meV_per_atom": 2, "magnetic_order": "none"}, "notes_on_the_results": {"notes": ["The plasma frequency is 3.11 eV along c, 2.76 along b and 2.27 along a, with a root mean square of 2.73.", "The resistivity times λ is 29.7 × 10⁻¹⁶ Ω m² along c, 37.8 along b and 48.9 along a, with a harmonic mean of 37.2."]}, "run_times": {"this_property": ["r²SCAN single point with band energies, 7 runs (27 atoms, 80 k-points): from 21 s (bands at 31 k-points) to 1.9 min (bands at 320 k-points) on 16 vCPUs (AMD EPYC), summing to 9.3 min.", "BoltzTraP2, band interpolation and Boltzmann transport, 4 runs (27 atoms, 7 bands): from 2 s (31 irreducible k-points) to 4 s (484 irreducible k-points) on 4 vCPUs (AMD EPYC), summing to 11 s.", "Together these used 2.5 vCPU-hours."]}}